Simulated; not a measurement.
{"series": "Thermal ALD on ZrSi₂(021) from ZrCp2Cl2", "what_changes": "the co-reactant", "about": "These values are gathered from the members' own records, and the series may have further members that aren't given here. A pair of members is compared in the methods that have both. The methods disagree on it if two put it in opposite orders, each by more than any stated margin, and it's otherwise too close to tell if one is within that margin. Signs are counted likewise. A percentage is null where the mean size is within the margin. Agreement between methods doesn't show that they're right.", "quantities": [{"quantity": "the width of the film's window of self-limited growth up to 400 °C, in K (25 for each temperature in it)", "methods_and_checks": ["Our own mean-field simulations of thermal ALD on one face of the film, every 25 °C from 50 to 650 °C, with rate constants from plane-wave DFT: rev-vdW-DF2's structures and vibrations, and each functional's single points. Doses are 10 Pa of the precursor for 2 s and 100 Pa of each co-reactant for 10 s. optB88-vdW is close kin to rev-vdW-DF2, and RPBE has no dispersion, which can give a molecule a false barrier to landing. The model has only the film's own surface and buries free carbon only where a quantity says so, so it can miss the decomposition that ends a real window. It assumes that by-products never return, so that an uphill cycle can run, that a dose of Si or B limits itself, and that just one layer of a compound film can react in a cycle, and mixes freely. It also assumes that H and a co-reactant's own species don't crowd the precursor's, though in DFT's layers they do. Many windows rest on that, so a note gives rev-vdW-DF2's value with shared crowding where it differs. Each cycle has its own list of steps, whose choice can change a carbon-bearing precursor's growth hundreds of times, and decide whether there is any. A full layer can jam, since a step's products need their whole size in it, which can give a false lack of growth. Growth can be very sensitive to those sizes: making one residue 7% smaller cut one cycle's a hundredfold, and giving fragments that differ only in H their own sizes, in place of one, moved some onsets by over 200 K, in several functionals alike. Growth counts as the film's where it's near its composition, the precursor doesn't go on depositing with its residues, and no one foreign solid stays favoured, with over one atom a nm² of its foreign elements on the face, through all the doses (in unlimited growth, the precursor's) of the last cycle, or of most of the last ones where they swing. One usually is after some dose, so a real film may be impure. Growth doesn't count as self-limited where a longer dose of the precursor, or of a co-reactant with Al or Zn, was found to raise the deposit steeply, to several layers. All four functionals put every checked deposition from a halide, a carbonyl or RuO4 too far uphill, by about half of its enthalpy's mean size, so a lack of growth, or etching, may be false even where they agree. This model missed our pass mark against published processes (70% of each outcome right, and temperatures within 50 K, better than guessing their median and 75% in order). So did an earlier version, whose cases guided its changes. It ran at its own doses, on flat faces, and is fitted to no case, but wasn't built blind to any. Growth counted, self-limited or not, at any temperature that the paper tried, unless one foreign solid stayed favoured. The figures are rev-vdW-DF2's. Its new cases are too few for a pass. Of 6 processes that grew the metal, it grew it in 3, but all of those are just old cases with one more dose. In 6 that grew an oxide or a nitride, it grew no metal, but nothing else either. For 7 precursors, its temperatures of decomposition were a mean 219 K from the published ones (42% of the absolute temperature; +162 K with its sign), or 120 K (23%; +40 K) if their carbon can become graphite, against 85 K for guessing their median. Many of the published ones are only upper bounds, and one is disputed. On the old cases, which are no test of the changes, it grew the metal in 19 of the 24 that did (RPBE in 4, and rev-vdW-DF2 in 2 if every adsorbate crowds every other), and wrongly in 3 of the 11 that didn't. It was off by 78 K (16%; +58 K) in 18 lowest reported temperatures of growth, against 47 K for guessing, and by 267 K (50%; +255 K) in 8 of decomposition, or 126 K (24%; +37 K) with graphite, against 86 K. Temperatures outside 50 to 650 °C count as those ends, and without graphite 9 of the 15 precursors didn't decompose below 650 °C. Most of the processes that grew the metal burn the ligands of Ru, Rh or Ir, and none confirms the model's growth from a chloride, or of a silicide or an aluminide. The model also missed our pass mark on published processes for Co, Cu, Ni, Pt, W and four nitrides, with no silicide or aluminide among them. They were listed beforehand, but the model was then changed after runs on closely related cycles, and a few weren't calculated. In rev-vdW-DF2 it grew the metal in 13 of 15 that did (7 if every adsorbate crowds every other, and 4 in RPBE), though two of those were only a Cu precursor's own decomposition. The count stayed at 13 until more of nitrogen's steps were added, which made it 14, but that came after these results had been seen, so the gain is no test. It grew the metal in just 2 of 12 more that had been set aside as poorer tests. It grew a conducting nitride in 2 of 10 that did, and only from 450 °C. Of 28 that gave an oxide, another nitride or nothing, it wrongly grew the conductor in 11 (4 with that crowding), and nothing in 14. With O₂ or O₃ as the only co-reactant, all 12 processes of Co, Cu, Ni and W really gave oxides, but it gave the metal in 7. It was off by a mean 122 K (23% of the absolute temperature; +89 K with its sign) in 11 lowest reported temperatures of growth, most of all on the nitrides, against 79 K for guessing their median. In 11 temperatures of decomposition, many only bounds and none on Cu or Ni, it was off by 264 K (51%; +264 K), or 135 K (26%; +84 K) with graphite, against 66 K. Those figures count as 650 °C the 2 that didn't grow below that, and the 7 that didn't decompose (1 with graphite)."], "members": [{"member": "Si2Cl6 and then H2", "note": "The precursor's carbon has no sink in the model's main runs, so any that stays shuts the face, and limits the growth by assumption. A lack of deposition by the precursor alone, or a window's upper end, is therefore no sign that it's stable. In the other limit, if its carbon can also become graphite with no barrier, which may be too easy, the precursor alone first goes on depositing at 400 °C in rev-vdW-DF2. Only bare C atoms and chains become graphite, so any other fragments can jam the face, and delay that by over 100 K. ", "rev-vdW-DF2": 0.0, "r²SCAN+rVV10": 0.0, "optB88-vdW": 0.0, "RPBE": 0.0}, {"member": "Si2H6", "note": "The precursor's carbon has no sink in the model's main runs, so any that stays shuts the face, and limits the growth by assumption. A lack of deposition by the precursor alone, or a window's upper end, is therefore no sign that it's stable. In the other limit, if its carbon can also become graphite with no barrier, which may be too easy, the precursor alone first goes on depositing at 400 °C in rev-vdW-DF2. Only bare C atoms and chains become graphite, so any other fragments can jam the face, and delay that by over 100 K.", "rev-vdW-DF2": 0.0, "r²SCAN+rVV10": 0.0, "optB88-vdW": 0.0, "RPBE": 0.0}, {"member": "Si3H8", "note": "The precursor's carbon has no sink in the model's main runs, so any that stays shuts the face, and limits the growth by assumption. A lack of deposition by the precursor alone, or a window's upper end, is therefore no sign that it's stable. In the other limit, if its carbon can also become graphite with no barrier, which may be too easy, the precursor alone first goes on depositing at 400 °C in rev-vdW-DF2. Only bare C atoms and chains become graphite, so any other fragments can jam the face, and delay that by over 100 K.", "rev-vdW-DF2": 0.0, "r²SCAN+rVV10": 0.0, "optB88-vdW": 0.0, "RPBE": 0.0}, {"member": "SiCl4 and then H2", "note": "The precursor's carbon has no sink in the model's main runs, so any that stays shuts the face, and limits the growth by assumption. A lack of deposition by the precursor alone, or a window's upper end, is therefore no sign that it's stable. In the other limit, if its carbon can also become graphite with no barrier, which may be too easy, the precursor alone first goes on depositing at 400 °C in rev-vdW-DF2. Only bare C atoms and chains become graphite, so any other fragments can jam the face, and delay that by over 100 K.", "rev-vdW-DF2": 0.0, "r²SCAN+rVV10": 0.0, "optB88-vdW": 0.0, "RPBE": 0.0}, {"member": "SiH2Cl2", "note": "The precursor's carbon has no sink in the model's main runs, so any that stays shuts the face, and limits the growth by assumption. A lack of deposition by the precursor alone, or a window's upper end, is therefore no sign that it's stable. In the other limit, if its carbon can also become graphite with no barrier, which may be too easy, the precursor alone first goes on depositing at 400 °C in rev-vdW-DF2. Only bare C atoms and chains become graphite, so any other fragments can jam the face, and delay that by over 100 K. ", "rev-vdW-DF2": 0.0, "r²SCAN+rVV10": 0.0, "optB88-vdW": 0.0, "RPBE": 0.0}, {"member": "SiH2I2", "note": "The precursor's carbon has no sink in the model's main runs, so any that stays shuts the face, and limits the growth by assumption. A lack of deposition by the precursor alone, or a window's upper end, is therefore no sign that it's stable. In the other limit, if its carbon can also become graphite with no barrier, which may be too easy, the precursor alone first goes on depositing at 400 °C in rev-vdW-DF2. Only bare C atoms and chains become graphite, so any other fragments can jam the face, and delay that by over 100 K. ", "rev-vdW-DF2": 0.0, "r²SCAN+rVV10": 0.0, "optB88-vdW": 0.0, "RPBE": 0.0}, {"member": "SiH3CH3", "note": "The precursor's carbon has no sink in the model's main runs, so any that stays shuts the face, and limits the growth by assumption. A lack of deposition by the precursor alone, or a window's upper end, is therefore no sign that it's stable. In the other limit, if its carbon can also become graphite with no barrier, which may be too easy, the precursor alone first goes on depositing at 400 °C in rev-vdW-DF2. Only bare C atoms and chains become graphite, so any other fragments can jam the face, and delay that by over 100 K.", "rev-vdW-DF2": 0.0, "r²SCAN+rVV10": 0.0, "optB88-vdW": 0.0, "RPBE": 0.0}, {"member": "SiH3Cl", "note": "The precursor's carbon has no sink in the model's main runs, so any that stays shuts the face, and limits the growth by assumption. A lack of deposition by the precursor alone, or a window's upper end, is therefore no sign that it's stable. In the other limit, if its carbon can also become graphite with no barrier, which may be too easy, the precursor alone first goes on depositing at 400 °C in rev-vdW-DF2. Only bare C atoms and chains become graphite, so any other fragments can jam the face, and delay that by over 100 K.", "rev-vdW-DF2": 0.0, "r²SCAN+rVV10": 0.0, "optB88-vdW": 0.0, "RPBE": 0.0}, {"member": "SiH3N(CH3)2", "note": "The precursor's carbon has no sink in the model's main runs, so any that stays shuts the face, and limits the growth by assumption. A lack of deposition by the precursor alone, or a window's upper end, is therefore no sign that it's stable. In the other limit, if its carbon can also become graphite with no barrier, which may be too easy, the precursor alone first goes on depositing at 400 °C in rev-vdW-DF2. Only bare C atoms and chains become graphite, so any other fragments can jam the face, and delay that by over 100 K.", "rev-vdW-DF2": 0.0, "r²SCAN+rVV10": 0.0, "optB88-vdW": 0.0, "RPBE": 0.0}, {"member": "SiH4", "note": "The precursor's carbon has no sink in the model's main runs, so any that stays shuts the face, and limits the growth by assumption. A lack of deposition by the precursor alone, or a window's upper end, is therefore no sign that it's stable. In the other limit, if its carbon can also become graphite with no barrier, which may be too easy, the precursor alone first goes on depositing at 400 °C in rev-vdW-DF2. Only bare C atoms and chains become graphite, so any other fragments can jam the face, and delay that by over 100 K.", "rev-vdW-DF2": 0.0, "r²SCAN+rVV10": 0.0, "optB88-vdW": 0.0, "RPBE": 0.0}, {"member": "SiH4 and then H2", "note": "The precursor's carbon has no sink in the model's main runs, so any that stays shuts the face, and limits the growth by assumption. A lack of deposition by the precursor alone, or a window's upper end, is therefore no sign that it's stable. In the other limit, if its carbon can also become graphite with no barrier, which may be too easy, the precursor alone first goes on depositing at 400 °C in rev-vdW-DF2. Only bare C atoms and chains become graphite, so any other fragments can jam the face, and delay that by over 100 K.", "rev-vdW-DF2": 0.0, "r²SCAN+rVV10": 0.0, "optB88-vdW": 0.0, "RPBE": 0.0}, {"member": "SiHCl3 and then H2", "note": "The precursor's carbon has no sink in the model's main runs, so any that stays shuts the face, and limits the growth by assumption. A lack of deposition by the precursor alone, or a window's upper end, is therefore no sign that it's stable. In the other limit, if its carbon can also become graphite with no barrier, which may be too easy, the precursor alone first goes on depositing at 400 °C in rev-vdW-DF2. Only bare C atoms and chains become graphite, so any other fragments can jam the face, and delay that by over 100 K. In rev-vdW-DF2 at 300 to 400 °C a dose converts or removes nearly all of the main solid in the one layer within reach, so with a deeper reach it might go on.", "rev-vdW-DF2": 0.0, "r²SCAN+rVV10": 0.0, "optB88-vdW": 0.0, "RPBE": 0.0}], "agreement": {"margin": 25.0, "all methods but RPBE": {"on_each_member's_sign": {"agree": 0, "disagree": 0, "too_close_to_tell": 12}, "on_each_pair's_order": {"agree": 0, "disagree": 0, "too_close_to_tell": 66}}, "all methods": {"on_each_member's_sign": {"agree": 0, "disagree": 0, "too_close_to_tell": 12}, "on_each_pair's_order": {"agree": 0, "disagree": 0, "too_close_to_tell": 66}}, "r²SCAN+rVV10 against rev-vdW-DF2": {"on_each_member's_sign": {"agree": 0, "disagree": 0, "too_close_to_tell": 12}, "on_each_pair's_order": {"agree": 0, "disagree": 0, "too_close_to_tell": 66}, "mean_difference": 0.0, "mean_absolute_difference_as_percent_of_the_mean_size": null, "mean_absolute_difference_in_changes_between_members_as_percent_of_their_mean_size": null}, "optB88-vdW against rev-vdW-DF2": {"on_each_member's_sign": {"agree": 0, "disagree": 0, "too_close_to_tell": 12}, "on_each_pair's_order": {"agree": 0, "disagree": 0, "too_close_to_tell": 66}, "mean_difference": 0.0, "mean_absolute_difference_as_percent_of_the_mean_size": null, "mean_absolute_difference_in_changes_between_members_as_percent_of_their_mean_size": null}, "RPBE against rev-vdW-DF2": {"on_each_member's_sign": {"agree": 0, "disagree": 0, "too_close_to_tell": 12}, "on_each_pair's_order": {"agree": 0, "disagree": 0, "too_close_to_tell": 66}, "mean_difference": 0.0, "mean_absolute_difference_as_percent_of_the_mean_size": null, "mean_absolute_difference_in_changes_between_members_as_percent_of_their_mean_size": null}}}]}